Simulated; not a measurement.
{"formula": "RaSrS2", "space_group": "R-3m", "property": "effective masses", "method": {"name": "r²SCAN+rVV10 without spin–orbit coupling or phonons, as the bare bands' conductivity masses, averaged over each edge's carriers at 300 K", "program": "The DFT code and BoltzTraP2 26.3.1", "known_error": "In our tests against HSE06 with spin–orbit coupling, r²SCAN's mean masses were 8% off for the electrons of 12 semiconductors and 13% off for the holes of nine, which were mostly too light."}, "notes": ["A carrier's mass is the harmonic mean over directions.", "The distance to the next band is the least at one k-point, among the states within 0.1 eV of the edge.", "Spin–orbit coupling on its heavy atoms can change the masses markedly.", "Coordinates of k are in the reciprocal axes of the conventional cell.", "The remaining notes are on the crystal's structure and ground state.", "Nearly all the compounds of Ra from which the hull is built are copies of like elements' compounds, so a missing competing phase is likelier than usual.", "The gap in r²SCAN+rVV10 is typically 20 to 30% too narrow, by our tests."], "structure": {"cell": {"a": 4.442, "c": 21.962}, "sites": [["Ra", "3a", 0, 0, 0], ["Sr", "3b", 0, 0, 0.5], ["S", "6c", 0, 0, 0.2428]], "relaxed_in": "r²SCAN+rVV10", "starting_structure": "a guess, made by putting other elements into another crystal's structure, with its cell estimated from like compounds, by learned potentials and a fit to DFT's volumes"}, "values": {"electron_mass_mₑ": 0.44, "electron_masses_by_direction_mₑ": {"in the ab plane": 0.44, "along c": 0.45}, "electron_density_of_states_mass_mₑ": 1.1, "effective_density_of_conduction_states_at_300_K_per_cm3": 2.8e+19, "conduction_bottom_at": "zone-boundary point k = (0, 0.5, 1)", "distance_to_the_next_conduction_band_eV": 2.87, "hole_mass_mₑ": 1.1, "hole_masses_by_direction_mₑ": {"in the ab plane": 1.1, "along c": 1.1}, "hole_density_of_states_mass_mₑ": 1.6, "effective_density_of_valence_states_at_300_K_per_cm3": 4.9e+19, "valence_top_at": "Γ", "distance_to_the_next_valence_band_eV": 0.0}, "ground_state": {"method": "r²SCAN+rVV10", "program": "dft", "energy_above_hull_meV_per_atom": 28, "magnetic_order": "none"}, "run_times": {"this_property": ["r²SCAN+rVV10 single point with band energies, 4 runs (4 atoms, 108 k-points): from 10 s (bands at 58 k-points) to 23 s (bands at 203 k-points) on 4 vCPUs (Intel Xeon), summing to 73 s.", "r²SCAN+rVV10 single point with band energies, 2 runs (4 atoms, 108 k-points, bands at 320 k-points): 6 to 9 s each on 16 vCPUs (Intel Xeon).", "BoltzTraP2, band interpolation and Boltzmann transport (4 atoms, 4 bands, 741 irreducible k-points): 35 s on 4 vCPUs (Intel Xeon).", "Together these used 11 vCPU-minutes."]}}